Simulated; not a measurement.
{"series": "The (10-12) twin boundary in WC type crystals", "what_changes": "the crystal", "about": "These values are gathered from the members' own records, and the series may have further members that aren't given here. A pair of members is compared in the methods that have both. The methods disagree on it if two put it in opposite orders, each by more than any stated margin, and it's otherwise too close to tell if one is within that margin. Signs are counted likewise. A percentage is null where the mean size is within the margin. Agreement between methods doesn't show that they're right.", "quantities": [{"quantity": "the boundary's energy, in J/m²", "methods_and_checks": ["DFT at 0 K in the DFT code, on the lowest form that a search with potentials found, but for any that was set aside. r²SCAN relaxed it, and PBEsol and RPBE are single points, scaled to their own bulk volumes. The boundary has the crystal's own composition. The parted faces keep the boundary's repeat, with no larger reconstruction, and may keep part of the boundary. A larger repeat or a further search may find a weaker cut. Our energies of conducting compounds' boundaries have no lab check, as we found no usable measurement."], "members": [{"member": "MoP", "r²SCAN": 1.36, "PBEsol": 1.297, "RPBE": 1.189}, {"member": "TaN", "r²SCAN": 1.331, "PBEsol": 1.371, "RPBE": 0.996}, {"member": "WC", "r²SCAN": 2.43, "PBEsol": 2.373, "RPBE": 2.193}], "agreement": {"margin": 0.02, "all methods": {"on_each_member's_sign": {"agree": 3, "disagree": 0}, "on_each_pair's_order": {"agree": 2, "disagree": 1}}, "PBEsol against r²SCAN": {"on_each_member's_sign": {"agree": 3, "disagree": 0}, "on_each_pair's_order": {"agree": 2, "disagree": 1}, "mean_difference": -0.0267, "mean_absolute_difference_as_percent_of_the_mean_size": 3.1, "mean_absolute_difference_in_changes_between_members_as_percent_of_their_mean_size": 9.4}, "RPBE against r²SCAN": {"on_each_member's_sign": {"agree": 3, "disagree": 0}, "on_each_pair's_order": {"agree": 3, "disagree": 0}, "mean_difference": -0.248, "mean_absolute_difference_as_percent_of_the_mean_size": 14.5, "mean_absolute_difference_in_changes_between_members_as_percent_of_their_mean_size": 14.9}}}, {"quantity": "the work of separation, in J/m²", "methods_and_checks": ["DFT at 0 K in the DFT code, on the lowest form that a search with potentials found, but for any that was set aside. r²SCAN relaxed it, and PBEsol and RPBE are single points, scaled to their own bulk volumes. The boundary has the crystal's own composition. The parted faces keep the boundary's repeat, with no larger reconstruction, and may keep part of the boundary. A larger repeat or a further search may find a weaker cut. Our energies of conducting compounds' boundaries have no lab check, as we found no usable measurement."], "members": [{"member": "MoP", "r²SCAN": 3.71, "PBEsol": 4.18, "RPBE": 3.12}, {"member": "TaN", "r²SCAN": 5.27, "PBEsol": 5.58, "RPBE": 4.41}, {"member": "WC", "r²SCAN": 6.79, "PBEsol": 7.34, "RPBE": 5.96}], "agreement": {"margin": 0.04, "all methods": {"on_each_member's_sign": {"agree": 3, "disagree": 0}, "on_each_pair's_order": {"agree": 3, "disagree": 0}}, "PBEsol against r²SCAN": {"on_each_member's_sign": {"agree": 3, "disagree": 0}, "on_each_pair's_order": {"agree": 3, "disagree": 0}, "mean_difference": 0.443, "mean_absolute_difference_as_percent_of_the_mean_size": 8.4, "mean_absolute_difference_in_changes_between_members_as_percent_of_their_mean_size": 7.8}, "RPBE against r²SCAN": {"on_each_member's_sign": {"agree": 3, "disagree": 0}, "on_each_pair's_order": {"agree": 3, "disagree": 0}, "mean_difference": -0.76, "mean_absolute_difference_as_percent_of_the_mean_size": 14.5, "mean_absolute_difference_in_changes_between_members_as_percent_of_their_mean_size": 8.8}}}, {"quantity": "the excess volume, in Å³/Å²", "methods_and_checks": ["DFT at 0 K in the DFT code, on the lowest form that a search with potentials found, but for any that was set aside. r²SCAN relaxed it, and PBEsol and RPBE are single points, scaled to their own bulk volumes. The boundary has the crystal's own composition. The parted faces keep the boundary's repeat, with no larger reconstruction, and may keep part of the boundary. A larger repeat or a further search may find a weaker cut. Our energies of conducting compounds' boundaries have no lab check, as we found no usable measurement."], "members": [{"member": "MoP", "r²SCAN": 0.08}, {"member": "TaN", "r²SCAN": 0.49}, {"member": "WC", "r²SCAN": 0.14}]}]}